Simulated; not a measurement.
{"title": "Diffusion of Fe through Mo₃Si, as an interstitial", "series": ["Fe in silicides, between the sites", "Guests in Mo₃Si, between the sites"], "method": "Plane-wave PAW DFT in our DFT code, in a neutral periodic cell of the ideal crystal, of fixed size, at 0 K, with no zero-point energy or spin–orbit coupling. The learned potential PET-MAD-S 1.6 proposed starting structures, and gives none of the values. r²SCAN relaxed them with quicker settings: a 2×2×2 k-mesh, a smearing of 0.2 eV, coarser grids, larger cores for a host's late metals, and plane waves that fade out around 390 eV. r²SCAN's energies are single points at those structures, on a 5×5×5 mesh (interpolated from a coarser one) with that cutoff at 510 eV and a search for lower electronic and magnetic states, and are extrapolated from a smearing of 0.1 eV to none. PBEsol, RPBE and optB86b-vdW gave single points on the coarse mesh, with spin only where r²SCAN has moments and with those structures stretched to each one's own lattice, and take r²SCAN's correction for the mesh.", "search": "The potential found 10 forms and tried 31 paths between them. r²SCAN then made 11 relaxations, screened the saddles that could matter by single points, and made 3 climbing-image elastic bands, from bent starts. No saddle's vibrations were calculated. The search lets the guest push out a host atom that stays near, but adds no other defect to the ideal crystal. This is diffusion through the perfect lattice, while in a real film grain boundaries are often much faster.", "definitions": "The migration barrier is the highest saddle of the lowest path found on which the guest can travel without end, over the defect's lowest form. The highest saddle over the guest's own element is the solution energy plus the barrier. The guest comes from body-centred cubic Fe, whose atoms' moments, in μB, are 2.6 in r²SCAN, 2.1 in PBEsol, 2.2 in RPBE and 2.1 in optB86b-vdW. A relaxation volume is by how much the defect would swell a free crystal, and directions are on the conventional cell's three axes.", "known_errors": "Interstitials' barriers in compounds haven't been checked against measurements. In tests, a final mesh 1.6 times as dense moved 9 barriers by 0.01 eV on average (0.4% of their size, and 0.03 eV at most), and 21 vacancies' formation energies by 0.03 eV on average (1.4% of their size, and 0.13 eV at most). Cells of twice the size moved 14 barriers by 0.09 eV on average (3.0% of their size, and 0.39 eV at most), and 12 vacancies' formation energies by 0.07 eV on average (2.3% of their size, and 0.29 eV at most). VASP in our DFT code's place moved 7 barriers by 0.01 eV on average (0.3% of their size, and 0.02 eV at most), and 4 vacancies' formation energies by 0.01 eV on average (0.3% of their size, and 0.02 eV at most). The search can miss a lower path or form. Of 53 routes that a test searched again, twice as hard and with other potentials, 4 ended with a saddle or a resting form over 0.1 eV lower, and 2 with one that much higher, by up to 23% of the barrier. ", "host": {"name": "Mo₃Si", "structure": "Cr₃Si type (A15)", "space_group": "Pm-3n (223)", "r²SCAN lattice constants, Å": [4.884, 4.884, 4.884], "r²SCAN bulk modulus, GPa": 264, "supercell": "128 sites, at least 13.81 Å from their images", "formation energy, eV per atom": {"r²SCAN": -0.33, "PBEsol": -0.37, "RPBE": -0.31, "optB86b-vdW": -0.31}, "r²SCAN mean Bader charges, e": {"Mo": 0.2, "Si": -0.62}, "r²SCAN chemical potentials, in eV from the pure elements'": {"Mo-rich": {"Mo": 0.0, "Si": -1.32}, "Si-rich": {"Mo": -0.44, "Si": 0.0}}}, "values": {"migration barrier, eV": {"r²SCAN": 0.92, "PBEsol": 0.96, "RPBE": 0.9, "optB86b-vdW": 0.92}, "solution energy, eV": {"r²SCAN": 5.28, "PBEsol": 4.63, "RPBE": 4.53, "optB86b-vdW": 4.46}, "highest saddle over the guest's own element, eV": {"r²SCAN": 6.2, "PBEsol": 5.59, "RPBE": 5.43, "optB86b-vdW": 5.38}, "directions": "That barrier is for travel in all three dimensions.", "agreement": "r²SCAN, PBEsol, RPBE and optB86b-vdW put the migration barrier from 0.90 to 0.96 eV, a spread of 7% of r²SCAN's value."}, "rates": {"about": "Each is log₁₀ of a rate in s⁻¹, as ν exp(−E/kT) with that functional's energy. ν is 3.7 THz, the frequency in a sine-shaped well of the limiting hop's r²SCAN height, length and mass. That leaves out the entropy and the number of equivalent hops, which can add two or more decades, and an error of 0.1 eV is 0.75 decades at 400 °C.", "one interstitial's passages over the highest saddle": {"100 °C": {"r²SCAN": 0.2, "PBEsol": -0.4, "RPBE": 0.4, "optB86b-vdW": 0.1}, "400 °C": {"r²SCAN": 5.7, "PBEsol": 5.4, "RPBE": 5.8, "optB86b-vdW": 5.6}, "800 °C": {"r²SCAN": 8.3, "PBEsol": 8.1, "RPBE": 8.3, "optB86b-vdW": 8.2}}}, "the lowest form, in r²SCAN": {"form": "The guest lies off the sites, 1.72 Å from the nearest.", "guest's nearest atoms' distances, Å": {"Mo": [2.17, 2.17, 2.17], "Si": [2.25, 2.25]}, "guest's Bader charge, e": -0.68, "guest's Bader volume, Å³": 11.4, "guest's moment, μB": 0.0, "relaxation volume, Å³": 16.5, "atoms around the guest (x y z from it, Å)": "Mo 1.53 0.00 1.53; Mo -1.53 -1.53 0.00; Mo 0.00 1.53 -1.54; Si 1.30 -1.29 -1.30; Si -1.30 1.30 1.30; Mo 1.22 -2.41 1.22; Mo -1.21 -1.22 2.42; Mo -2.41 1.22 -1.22; Mo -1.22 -1.21 -2.42; Mo 1.23 2.42 1.22; Mo 2.42 1.23 -1.22"}, "the highest saddle, in r²SCAN": {"on a hop in which": "the guest moves 2.44 Å", "guest's nearest atoms' distances, Å": {"Si": [2.05], "Mo": [2.11, 2.25, 2.25]}, "guest's Bader charge, e": -0.8, "guest's Bader volume, Å³": 12.0, "guest's moment, μB": 1.13, "relaxation volume, Å³": 18.4, "guest's moment in the other methods, μB": {"PBEsol": 0.0, "RPBE": 0.0, "optB86b-vdW": 0.0}, "atoms around the guest (x y z from it, Å)": "Si -1.67 0.00 1.18; Mo 0.03 0.00 -2.11; Mo 1.50 1.30 1.06; Mo 1.50 -1.30 1.06; Mo -1.18 2.41 -0.34; Mo -1.18 -2.41 -0.34; Mo -2.39 0.00 -1.55; Mo 2.47 0.00 -1.57; Si 1.27 2.43 -1.56; Si 1.27 -2.43 -1.56; Mo 0.05 0.00 3.36; Mo -1.18 2.44 2.12; Mo -1.18 -2.44 2.12"}, "path": {"about": "Energies here are r²SCAN's with the quicker settings, over form A, which is the lowest with the final ones. These hops can be repeated without end, and each round advances the guest by 2.44 Å along [0 0 1] on average.", "forms": {"A": {"energy, eV": 0.0, "form": "The guest lies off the sites, 1.72 Å from the nearest."}}, "hops": [{"from": "A", "to": "A", "in which": "the guest moves 2.44 Å", "top, eV": 0.96}]}, "run_times": ["r²SCAN relaxation of the perfect supercell, in our DFT code (128 atoms): 153 s on 16 vCPUs (Intel Xeon).", "r²SCAN single points at the full cutoff, on the fine mesh with a search for lower electronic states, and on the coarse mesh, in our DFT code, 3 runs (128 to 129 atoms): 41 to 55 s each on one H100.", "single points in PBEsol, RPBE, optB86b-vdW, in our DFT code, 2 runs (128 to 129 atoms): 14 to 57 s each on one H100.", "relaxations of a reference crystal or molecule in each functional, in our DFT code, 8 runs (1 to 8 atoms): 6 to 30 s each on 8 vCPUs (AMD EPYC).", "a search for forms and paths with the learned potential PET-MAD-S 1.6, which only proposes structures (129 atoms): 1,084 s on 8 vCPUs (AMD EPYC).", "a stretch of the search for the lowest path, which is many r²SCAN relaxations and elastic bands, in our DFT code (129 atoms): 420 s on one H100."]}